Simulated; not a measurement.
{"formula": "Gd3ScO6", "space_group": "R-3", "property": "dielectric response", "method": {"name": "PBEsol perturbation theory, at 0 K, in its magnetic order", "program": "dft", "known_error": "In our tests of PBEsol on magnetic insulators, nearly all with a U, the electronic permittivity was typically 17% above the measured one (17 crystals, whose mean errors ran from 5 to 40%), and the static one typically 15% off, mostly too high, and at worst by about 43% (19, many measured at room temperature)."}, "notes": ["The indices and the reflectance, at normal incidence, hold well below the gap and above the vibrations, and the polarisability is by Clausius and Mossotti's relation. A single permittivity is a mean over directions, and the single index and the reflectance follow from the mean electronic permittivity. The principal indices are listed lowest first, and the birefringence is their spread.", "Tensors have x along a and y in the plane of a and b, and a Born tensor is that of the atom at its site's listed position, with a row for each direction of the field. An element's sites are numbered in the structure's order.", "The listed frequencies are harmonic, at Γ and transverse, with each degenerate set given once. Stability away from Γ wasn't calculated.", "The remaining notes are on the crystal's structure and ground state.", "The gap in r²SCAN is typically 20 to 30% too narrow, by our tests.", "r²SCAN can choose the wrong magnetic order, or give one to a crystal that really has none."], "structure": {"cell": {"a": 9.583, "c": 11.068}, "sites": [["Gd", "18f", 0.0409, 0.267, 0.2056], ["Sc", "3a", 0, 0, 0], ["Sc", "3b", 0, 0, 0.5], ["O", "18f", 0.0276, 0.1845, 0.8814], ["O", "18f", 0.0281, 0.2074, 0.404]], "relaxed_in": "r²SCAN", "starting_structure": "a guess, made by putting other elements into another crystal's structure, and relaxing or resizing it with learned potentials"}, "values": {"static_permittivity": 15.3, "electronic_permittivity": 4.55, "ionic_permittivity": 10.8, "refractive_index": 2.13, "principal_refractive_indices": [2.109, 2.145, 2.145], "birefringence": 0.036, "reflectance_below_the_gap": 0.131, "electronic_polarisability_Å3_per_formula_unit": 18.6, "static_permittivity_tensor": [[15.9, 0, 0], [0, 15.9, 0], [0, 0, 14.2]], "electronic_permittivity_tensor": [[4.6, 0, 0], [0, 4.6, 0], [0, 0, 4.45]], "born_charges_e": [{"site": "Gd", "mean": 3.8, "tensor": [[4.1, 0.1, 0.11], [0.12, 3.65, 0.05], [0.07, -0.1, 3.65]]}, {"site": "Sc1", "mean": 3.92, "tensor": [[3.54, -0.03, 0], [0.03, 3.54, 0], [0, 0, 4.69]]}, {"site": "Sc2", "mean": 3.94, "tensor": [[4.44, 0.18, 0], [-0.18, 4.44, 0], [0, 0, 2.95]]}, {"site": "O1", "mean": -2.57, "tensor": [[-2.78, 0.11, -0.18], [0.09, -2.96, 0.36], [-0.19, 0.38, -1.98]]}, {"site": "O2", "mean": -2.53, "tensor": [[-2.23, -0.03, -0.06], [0.02, -2.43, 0.36], [0.05, 0.36, -2.95]]}], "infrared_active_frequencies_cm-1": [81, 95, 131, 147, 218, 249, 251, 258, 288, 313, 323, 331, 344, 347, 370, 380, 431, 449, 522, 551], "permittivity_that_each_adds": [0.0, 0.03, 0.06, 0.01, 0.11, 0.85, 1.6, 0.26, 0.95, 3.04, 0.27, 0.43, 0.86, 0.09, 0.57, 1.38, 0.09, 0.11, 0.06, 0.04], "other_optical_frequencies_cm-1": [109, 125, 132, 152, 183, 201, 260, 293, 322, 356, 361, 367, 380, 422, 457, 547, 578, 607], "highest_polar_longitudinal_frequency_cm-1": 606}, "ground_state": {"method": "r²SCAN", "program": "dft", "energy_above_hull_meV_per_atom": 0, "magnetic_order": "antiferromagnetic"}, "notes_on_the_results": {"notes": ["Perturbation theory here doesn't take r²SCAN with spin, so the crystal was relaxed again in PBEsol. These results are for that crystal, and the structure that is given is the one from which it began. The new cell is 2.1% smaller, and its gap on the k-mesh is 3.54 eV.", "Of the 10.8 that the ions add to the mean permittivity, 3.04 comes from the vibration at 313 cm⁻¹ (kinetic energy 55% O and 41% Sc), 1.60 from that at 251 cm⁻¹ (54% O, 27% Sc and 19% Gd) and 1.38 from that at 380 cm⁻¹ (78% O and 21% Sc). The lowest vibration that adds 0.1 or more is at 218 cm⁻¹ (80% Sc and 11% Gd), and adds 0.11. The polar vibrations' mean frequency, weighted by what each adds and taken over inverse squares, is 302 cm⁻¹. That leaves out those under 218 cm⁻¹, which together add only 0.09.", "The lowest optical vibration's kinetic energy is 85% Gd and 11% O, and the highest one's 99% O.", "The structure's symmetry forbids piezoelectricity."]}, "run_times": {"this_property": ["PBEsol single point (20 atoms, 32 k-points, spin-polarised): 11 s on 4 vCPUs (AMD EPYC).", "PBEsol single point (20 atoms, 128 k-points, spin-polarised): 18 s on 16 vCPUs (AMD EPYC).", "PBEsol relaxation (20 atoms, 32 k-points, spin-polarised, 6 steps): 86 s on 16 vCPUs (Intel Xeon).", "PBEsol single point with band energies, 3 runs (20 atoms, 128 k-points, spin-polarised): from 18 s (bands at 10 k-points) to 57 s (bands at 55 k-points) on 16 vCPUs, summing to 1.8 min.", "PBEsol DFPT Γ-point phonons, permittivity and Born charges with their ground state (20 atoms, 54 k-points, spin-polarised): 16 min on 16 vCPUs (AMD EPYC).", "Together these used 5.2 vCPU-hours."]}}